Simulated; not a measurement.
{"formula": "CeHO", "space_group": "P4/nmm", "property": "Bader charges", "method": {"name": "r²SCAN, with Bader's analysis of the density", "program": "our DFT code", "known_error": "In our tests on over 100 crystals, our DFT code's and VASP's mean charges of an element differed by 0.01 e in the median, and by about 0.3 e at most, in perchlorates, where our DFT code's match a calculation with all the electrons."}, "notes": ["A Bader charge is not an oxidation state: in a salt it's usually smaller, and in an alloy it also counts how the atoms share the space.", "Our own script averages the atoms' charges, and gives any maximum of the density on a bond between two like atoms of a non-metal or metalloid to those atoms.", "Electrons between the atoms, as in an electride, count as an atom's unless the density has a maximum there.", "The remaining notes are on the crystal's structure and ground state.", "r²SCAN leaves the 4f electron of trivalent Ce at the Fermi level, which can make an insulator a metal. A partly filled 4f shell has several states in r²SCAN, and a calculation can end in one that is up to 0.1 eV per atom above the lowest.", "Without a U, r²SCAN can turn an insulating oxide or halide with moments into a metal.", "r²SCAN can give a metal moments that are too large, or that the real one lacks, and can choose the wrong order."], "caution": "The crystal's structure or ground state is in some doubt; see the notes after the results.", "structure": {"origin_choice": 2, "cell": {"a": 7.94, "c": 5.591}, "sites": [["Ce", "2a", 0.75, 0.25, 0], ["Ce", "2c", 0.25, 0.25, 0.0574], ["Ce", "4e", 0, 0, 0.5], ["O", "8i", 0.25, 0.5143, 0.2605], ["H", "8i", 0.25, 0.0186, 0.7598]], "relaxed_in": "r²SCAN", "starting_structure": "a guess, made by putting other elements into another crystal's structure, and relaxing or resizing it with learned potentials"}, "values": {"mean_charges_e": {"Ce": 2.02, "O": -1.35, "H": -0.67}, "mean_basin_volumes_Å3": {"Ce": 18.9, "O": 15.1, "H": 10.1}}, "ground_state": {"method": "r²SCAN", "program": "our DFT code", "energy_above_hull_meV_per_atom": 0, "magnetic_order": "ferromagnetic", "kind_of_order_is_decided_in_this_method": false}, "notes_on_the_results": {"notes": ["The remaining notes are on the crystal's structure and ground state.", "The magnetic order is undecided, since the lowest states are too close to rank with confidence."]}, "run_times": {"this_property": ["Our DFT code, r²SCAN single point with Bader charges, with its SCF unconverged (48 atoms, 150 k-points, spin-polarised): 16 min on 16 vCPUs (Intel Xeon).", "Our DFT code, r²SCAN single point with Bader charges (48 atoms, 150 k-points, spin-polarised): 59 min on 32 vCPUs (Intel Xeon).", "Together these used 36 vCPU-hours."]}}